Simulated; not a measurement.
{"material": "I-42d SiO₂(100) on Cmcm CaPtO₃(010)", "family": "junctions of semiconductors and insulators", "design": {"substrate": "CaPtO3", "film": "SiO2 I-42d", "fit": 1}, "method": "One abrupt interface between two stoichiometric slabs in vacuum, at 0 K, with the film strained to the substrate. Indices are on the axes of each space group's standard setting. Each crystal was relaxed beforehand in r²SCAN+rVV10 in VASP. The learned potential PET-MAD ranked its faces and endings, and with D3 chose the arrangement, and but for magnetic metals and some other magnets set the film's thinning and inner displacements and each slab's far face, which DFT holds as they are. r²SCAN+rVV10 in our DFT code (PAW, 480 eV, dipole correction) relaxed up to 6 Å on each side of the interface, and the same atoms of each slab alone, for up to three pairs of endings. The values are those of the pair with the highest work of separation less the cost of its two cuts, which is the potential's less what the bare slabs gain in DFT. That pair's bare film is then compared, by its shape, with a table, made once beforehand, of the substrates that this library's calculations relaxed for the same cut of its face. Here the most like of them lies clearly above the lowest in a cell that tiles this one, of those with no more paired anions. So the film is also started from that lowest slab, strained to fit, and relaxed and run in the same way as the search's. It ends 1.08 J/m² lower, so the work of separation, the film's bare levels and the dipole are that film's. The field that carries the film's band edges to the interface in the joined cell is still fitted with the search's own film. Band edges are those of the unstrained bulk crystals in HSE06, plus any spin–orbit shift, lined up by the atoms' potentials in each slab's middle, and followed to the interface along any field there. The spin–orbit shifts of CaPtO₃ are from r²SCAN in VASP.", "check_against_measurements": {"summary": "The valence offsets were compared with published measurements on 103 pairs, whatever face was measured, and the conduction offsets on 40, many of them derived from measured gaps. They were 0.91 and 0.93 eV off (root mean square). Half of the valence offsets were within 0.38 eV, but 19 missed by over 1 eV, and the worst by 3.9 eV. Sorted afterwards, those with a face that is said to be made neutral by a partly filled plane, or with a warning of a field, did no better than predicting no change, and those with a gap of over 6 eV were about 1.2 eV off. The work and the dipole are unchecked. About a fifth of the library was added after this comparison: most of its magnets, ordered alloys and semimetals, every crystal of over 24 atoms, and those with Pr, Nd or a noble gas.", "properties": {"valence offset": {"bar": "missed, with a mean error in a change of 0.92 eV, against a bar of 0.35 and 1.76 for predicting no change", "least_change_taken_as_resolved": "0.95 eV"}, "conduction offset": {"bar": "missed, with a mean error in a change of 0.70 eV, against a bar of 0.35 and 1.42 for predicting no change", "least_change_taken_as_resolved": "0.95 eV"}}}, "known_limit": "Our DFT code often warns that a k-mesh, which is shifted off Γ, lacks the crystal's symmetry. For 107 bulk crystals with that warning, the HSE06 gaps were within 0.1 eV of VASP's. Its effect on the slabs is untested.", "warnings": ["Nothing tests how far the two crystals would react in time, or whether this interface could be grown. Other faces, endings or oxygen contents can give very different values."], "caution": "Some of these results are doubtful; see the notes after them.", "substrate": {"formula": "CaPtO3", "space_group": "Cmcm", "lattice_lengths_A": [3.142, 9.849, 7.357], "face": "(010)", "cells_in_the_ending": 1, "outer_planes_before_relaxing": "O, Pt at 1.3 Å, O at 2.1 Å, O at 2.5 Å (the cut goes through a plane of O₂, and leaves it partly filled, with O)", "on_the_relaxed_bare_face": "each element's outermost atom lies at a depth of 0.0 Å for O, 1.2 Å for Pt and 3.6 Å for Ca", "hse06_gap_eV": 3.1, "r2scan_rvv10_gap_without_spin_orbit_coupling_eV": 1.64, "spin_orbit_coupling_included": true, "bare_ionisation_energy_eV": 9.05, "bare_electron_affinity_eV": 5.96}, "film": {"formula": "SiO2", "space_group": "I-42d", "lattice_lengths_A": [4.886, 4.886, 7.298], "face": "(100)", "cells_in_the_ending": 1, "outer_planes_before_relaxing": "O, O at 0.7 Å, Si₂ at 1.2 Å, O at 1.7 Å (the cut goes through a plane of O₂, and leaves it partly filled, with O)", "on_the_relaxed_bare_face": "each element's outermost atom lies at a depth of 0.0 Å for O and 0.9 Å for Si", "note": "The lattice lengths are the unstrained crystal's, and the bare levels the strained film's.", "hse06_gap_eV": 7.83, "r2scan_rvv10_gap_without_spin_orbit_coupling_eV": 6.53, "spin_orbit_coupling_included": false, "bare_ionisation_energy_eV": 9.81, "bare_electron_affinity_eV": 1.98}, "fit": "2 cells of SiO₂(100) on 3 of CaPtO₃(010), with [001] along [001], in 69.3 Å² and 246 atoms; the film is strained by +0.8% and −3.5% in the plane and −1.1% along its normal", "values": {"valence_offset_eV": -0.82, "conduction_offset_eV": 3.91, "work_of_separation_J_per_m2": 1.71, "shortest_distance_across_A": 1.69, "interface_dipole_eV": -0.06, "alignment": "straddling (type I), with the lower conduction edge in CaPtO₃ and the higher valence edge in CaPtO₃"}, "standard_errors": {"valence_offset_eV": 0.13, "conduction_offset_eV": 0.13, "interface_dipole_eV": 0.13}, "definitions": {"valence_offset_eV": "The film's valence edge less the substrate's.", "conduction_offset_eV": "The film's conduction edge less the substrate's.", "work_of_separation_J_per_m2": "The energy to part the interface into two relaxed slabs, with the film still strained.", "shortest_distance_across_A": "The shortest distance between an atom of the substrate and one of the film.", "interface_dipole_eV": "How far joining raises the film's levels against the substrate's, from where a common vacuum level puts them.", "standard_errors": "Rough allowances for tied endings, a field in a slab, charge in r²SCAN's bands or a semimetal's gap on the k-mesh. They aren't statistical, and leave out the method's own error."}, "search": ["the learned potential PET-MAD, with D3's dispersion, relaxed 32 placings of 3 pairs of endings, and has a work of separation of 2.59 J/m² for this one, against its own bare slabs", "CaPtO₃ ends, before relaxing and in one cell of its face, in O, Pt at 1.3 Å, O at 2.1 Å, O at 2.5 Å (the cut goes through a plane of O₂, and leaves it partly filled, with O)", "SiO₂ ends, before relaxing and in one cell of its face, in O, O at 0.7 Å, Si₂ at 1.2 Å, O at 1.7 Å (the cut goes through a plane of O₂, and leaves it partly filled, with O)"], "other_endings": ["with CaPtO₃ ending in Ca, O₂ at 1.2 Å, O at 1.7 Å, Pt₂ at 2.5 Å (the cut goes through a plane of Ca₂, and leaves it partly filled, with Ca), the search's own cells rank 1.27 J/m² behind in the same DFT, and that pair was taken no further", "with CaPtO₃ ending in Ca, O₂ at 1.2 Å, O at 1.6 Å, Pt₂ at 2.5 Å (the cut goes through a plane of Ca₂, and leaves it partly filled, with Ca), the search's own cells rank 1.36 J/m² behind in the same DFT, and that pair was taken no further"], "bonding": "shortest distance across 1.69 Å (Si–O, the film's atom first); contacts within 1.17 times their covalent radii and 0.7 Å of both atoms' shortest: Si–O 2.9 per nm² at 1.69–1.71 Å, O–Pt 2.9 per nm² at 2.07–2.12 Å, O–Ca 2.9 per nm² at 2.34–2.51 Å", "structure": {"cell_A": [[0.0, 7.357, 0.0], [-9.426, 0.0, 0.0], [0.0, 0.0, 60.48]], "symbols": "O Pt O O Ca Ca O O O Pt Pt O O O Ca Ca O O O Pt Pt O O O Ca Ca O O O Pt Pt O O O Ca Ca O O O Pt Pt O O O Ca Ca O O Pt O O Pt O O Ca Ca O O O Pt Pt O O O Ca Ca O O O Pt Pt O O O Ca Ca O O O Pt Pt O O O Ca Ca O O O Pt Pt O O O Ca Ca O O Pt O O Pt O O Ca Ca O O O Pt Pt O O O Ca Ca O O O Pt Pt O O O Ca Ca O O O Pt Pt O O O Ca Ca O O O Pt Pt O O O Ca Ca O O Pt O O O Si Si O O O O Si Si O O O O Si Si O O O O Si Si O O O O Si Si O O O O Si Si O O O O Si Si O O O O Si Si O O O O Si Si O O O O Si Si O O O O Si Si O O O O Si Si O O O O Si Si O O O O Si Si O O O O Si Si O O O O Si Si O O", "substrate_atoms": 150, "positions_from_the_learned_potential_A": [[-3.14, 3.96, 7.63], [-4.71, 3.8, 8.78], [-4.71, 5.51, 9.73], [-6.28, 3.21, 10.05], [-4.71, 2.01, 11.29], [-6.28, 5.41, 11.26], [-4.71, 7.07, 12.37], [-4.71, 4.04, 12.48], [-6.29, 1.84, 12.89], [-6.28, 3.68, 13.73], [-6.28, 0.0, 13.69], [-6.28, 5.52, 14.52], [-4.71, 0.35, 14.97], [-4.71, 3.33, 14.97], [-3.14, 1.84, 16.15], [-4.71, 5.52, 16.18], [-6.28, 7.01, 17.36], [-6.28, 4.03, 17.36], [-4.71, 1.84, 17.81], [-4.71, 3.68, 18.63], [-4.71, 0.0, 18.63], [-4.71, 5.52, 19.44], [-6.28, 0.35, 19.9], [-6.28, 3.33, 19.9], [-4.71, 1.84, 21.08], [-6.28, 5.52, 21.1], [-4.71, 7.01, 22.28], [-4.71, 4.03, 22.28], [-6.28, 1.84, 22.73], [-6.28, 3.68, 23.55], [-6.28, 0.0, 23.55], [-6.28, 5.52, 24.37], [-4.71, 0.35, 24.82], [-4.71, 3.33, 24.82], [-3.14, 1.84, 26.0], [-4.71, 5.52, 26.02], [-6.28, 7.01, 27.2], [-6.28, 4.03, 27.2], [-4.71, 1.84, 27.66], [-4.71, 3.69, 28.48], [-4.71, 0.0, 28.46], [-4.72, 5.52, 29.3], [-3.13, 0.35, 29.7], [-3.14, 3.37, 29.79], [-4.68, 1.79, 30.91], [-6.29, 5.61, 30.96], [-4.72, 7.05, 31.9], [-3.05, 1.87, 32.44], [-6.36, 0.22, 33.08], [-4.7, 0.8, 34.2], [-9.42, 3.96, 7.63], [-1.57, 3.8, 8.78], [-1.57, 5.51, 9.73], [-3.14, 3.21, 10.05], [-1.57, 2.01, 11.29], [-3.14, 5.41, 11.26], [-1.57, 7.07, 12.37], [-1.57, 4.04, 12.48], [-3.14, 1.84, 12.89], [-3.14, 3.68, 13.73], [-3.14, 0.0, 13.69], [-3.14, 5.52, 14.52], [-1.57, 0.35, 14.97], [-1.57, 3.33, 14.97], [-0.0, 1.84, 16.15], [-1.57, 5.52, 16.18], [-3.14, 7.01, 17.36], [-3.14, 4.03, 17.36], [-1.57, 1.84, 17.81], [-1.57, 3.68, 18.63], [-1.57, 0.0, 18.63], [-1.57, 5.52, 19.44], [-3.14, 0.35, 19.9], [-3.14, 3.33, 19.9], [-1.57, 1.84, 21.08], [-3.14, 5.52, 21.1], [-1.57, 7.01, 22.28], [-1.57, 4.03, 22.28], [-3.14, 1.84, 22.73], [-3.14, 3.68, 23.55], [-3.14, 0.0, 23.55], [-3.14, 5.52, 24.37], [-1.57, 0.35, 24.82], [-1.57, 3.33, 24.82], [-0.0, 1.84, 26.0], [-1.57, 5.52, 26.02], [-3.14, 7.01, 27.2], [-3.14, 4.03, 27.2], [-1.57, 1.84, 27.66], [-1.58, 3.68, 28.48], [-1.58, 0.0, 28.45], [-1.61, 5.52, 29.29], [-0.01, 0.38, 29.69], [-0.0, 3.39, 29.81], [-1.56, 1.74, 30.93], [-3.18, 5.54, 30.98], [-1.57, 6.87, 32.0], [-9.4, 2.03, 32.9], [-3.13, 0.04, 33.16], [-1.58, 0.2, 34.4], [-6.28, 3.96, 7.63], [-7.86, 3.8, 8.78], [-7.85, 5.51, 9.73], [-9.43, 3.21, 10.05], [-7.86, 2.01, 11.29], [-9.42, 5.41, 11.26], [-7.85, 7.07, 12.37], [-7.85, 4.04, 12.48], [-0.0, 1.84, 12.89], [-9.43, 3.68, 13.73], [-0.0, 0.0, 13.69], [0.0, 5.52, 14.52], [-7.86, 0.35, 14.97], [-7.86, 3.33, 14.97], [-6.28, 1.84, 16.15], [-7.86, 5.52, 16.18], [-9.43, 7.01, 17.36], [-9.43, 4.03, 17.36], [-7.86, 1.84, 17.81], [-7.86, 3.68, 18.63], [-7.86, 0.0, 18.63], [-7.86, 5.52, 19.44], [0.0, 0.35, 19.9], [0.0, 3.33, 19.9], [-7.86, 1.84, 21.08], [-9.43, 5.52, 21.1], [-7.86, 7.01, 22.28], [-7.86, 4.03, 22.28], [0.0, 1.84, 22.73], [0.0, 3.68, 23.55], [0.0, 0.0, 23.55], [0.0, 5.52, 24.37], [-7.86, 0.35, 24.82], [-7.86, 3.33, 24.82], [-6.28, 1.84, 26.0], [-7.86, 5.52, 26.02], [0.0, 7.01, 27.2], [0.0, 4.03, 27.2], [-7.86, 1.84, 27.66], [-7.85, 3.69, 28.48], [-7.85, 0.01, 28.45], [-7.83, 5.53, 29.27], [-6.29, 0.36, 29.7], [-6.29, 3.39, 29.77], [-7.83, 1.84, 30.85], [-0.0, 5.67, 30.81], [-7.91, 7.13, 31.89], [-6.31, 2.03, 32.35], [-0.02, 0.07, 33.27], [-7.86, 0.52, 34.32], [-8.6, 1.87, 52.85], [-5.7, 7.16, 52.24], [-4.54, 0.98, 51.83], [-6.76, 6.68, 51.21], [-8.19, 7.27, 51.0], [-6.5, 5.33, 50.43], [-5.35, 1.57, 50.48], [-8.45, 3.6, 49.86], [-7.21, 4.41, 49.26], [-0.13, 2.56, 49.3], [-6.09, 3.41, 48.71], [-8.92, 1.71, 48.08], [-7.71, 5.39, 48.08], [-5.96, 7.23, 47.45], [-0.06, 0.8, 46.87], [-7.13, 6.3, 46.87], [-8.31, 7.23, 46.29], [-6.57, 5.39, 45.66], [-5.34, 1.71, 45.66], [-8.31, 3.55, 45.03], [-7.13, 4.48, 44.45], [-4.78, 2.62, 44.45], [-5.96, 3.55, 43.87], [-8.92, 1.71, 43.24], [-7.7, 5.39, 43.24], [-5.96, 7.23, 42.62], [-0.06, 0.8, 42.03], [-7.13, 6.3, 42.03], [-8.31, 7.23, 41.45], [-6.57, 5.39, 40.83], [-5.34, 1.71, 40.82], [-8.31, 3.55, 40.2], [-7.13, 4.48, 39.62], [-4.78, 2.62, 39.62], [-5.95, 3.55, 39.03], [-9.02, 1.73, 38.34], [-7.74, 5.33, 38.39], [-6.18, 7.3, 37.85], [-0.12, 0.96, 37.0], [-7.25, 6.29, 37.19], [-8.5, 7.14, 36.65], [-6.6, 5.41, 35.99], [-5.34, 1.94, 36.32], [-8.02, 3.69, 34.58], [-6.68, 4.59, 34.6], [-4.63, 2.34, 34.92], [-5.48, 3.56, 34.37], [-6.59, 5.54, 33.31], [-3.89, 1.87, 52.85], [-0.98, 7.16, 52.24], [-9.25, 0.98, 51.83], [-2.05, 6.68, 51.21], [-3.47, 7.27, 51.0], [-1.79, 5.33, 50.43], [-0.64, 1.57, 50.48], [-3.74, 3.6, 49.86], [-2.5, 4.41, 49.26], [-4.85, 2.56, 49.3], [-1.37, 3.41, 48.71], [-4.21, 1.71, 48.08], [-2.99, 5.39, 48.08], [-1.24, 7.23, 47.45], [-4.78, 0.8, 46.87], [-2.42, 6.3, 46.87], [-3.6, 7.23, 46.29], [-1.85, 5.39, 45.66], [-0.63, 1.71, 45.66], [-3.6, 3.55, 45.03], [-2.42, 4.48, 44.45], [-0.06, 2.62, 44.45], [-1.24, 3.55, 43.87], [-4.21, 1.71, 43.24], [-2.99, 5.39, 43.24], [-1.24, 7.23, 42.62], [-4.78, 0.8, 42.03], [-2.42, 6.3, 42.03], [-3.6, 7.23, 41.45], [-1.85, 5.39, 40.83], [-0.63, 1.71, 40.82], [-3.6, 3.55, 40.2], [-2.42, 4.48, 39.62], [-0.06, 2.62, 39.62], [-1.25, 3.55, 39.05], [-4.18, 1.57, 38.55], [-2.89, 5.5, 38.45], [-1.47, 0.16, 37.37], [-4.9, 0.78, 37.35], [-2.55, 6.34, 37.11], [-3.89, 7.1, 36.65], [-2.16, 5.26, 35.98], [-0.24, 2.04, 35.77], [-3.16, 2.99, 35.07], [-2.48, 4.43, 34.63], [-9.36, 2.86, 34.41], [-1.03, 4.01, 34.01], [-3.25, 5.31, 33.51]], "relaxed_positions_A": [[-3.14, 3.96, 7.63], [-4.71, 3.8, 8.78], [-4.71, 5.51, 9.73], [-6.28, 3.21, 10.05], [-4.71, 2.01, 11.29], [-6.28, 5.41, 11.26], [-4.71, 7.07, 12.37], [-4.71, 4.04, 12.48], [-6.29, 1.84, 12.89], [-6.28, 3.68, 13.73], [-6.28, 0.0, 13.69], [-6.28, 5.52, 14.52], [-4.71, 0.35, 14.97], [-4.71, 3.33, 14.97], [-3.14, 1.84, 16.15], [-4.71, 5.52, 16.18], [-6.28, 7.01, 17.36], [-6.28, 4.03, 17.36], [-4.71, 1.84, 17.81], [-4.71, 3.68, 18.63], [-4.71, 0.0, 18.63], [-4.71, 5.52, 19.44], [-6.28, 0.35, 19.9], [-6.28, 3.33, 19.9], [-4.71, 1.84, 21.08], [-6.28, 5.52, 21.1], [-4.71, 7.01, 22.28], [-4.71, 4.03, 22.28], [-6.28, 1.84, 22.73], [-6.28, 3.68, 23.55], [-6.28, 0.0, 23.55], [-6.28, 5.52, 24.37], [-4.71, 0.35, 24.82], [-4.71, 3.33, 24.82], [-3.14, 1.84, 26.0], [-4.71, 5.52, 26.02], [-6.28, 7.01, 27.2], [-6.28, 4.03, 27.2], [-4.71, 1.84, 27.66], [-4.71, 3.69, 28.48], [-4.71, 0.0, 28.46], [-4.71, 5.52, 29.3], [-3.13, 0.35, 29.69], [-3.13, 3.36, 29.78], [-4.67, 1.81, 30.94], [-6.28, 5.63, 30.97], [-4.72, 7.06, 31.88], [-3.05, 1.86, 32.46], [-6.37, 0.22, 33.08], [-4.7, 0.79, 34.2], [-9.42, 3.96, 7.63], [-1.57, 3.8, 8.78], [-1.57, 5.51, 9.73], [-3.14, 3.21, 10.05], [-1.57, 2.01, 11.29], [-3.14, 5.41, 11.26], [-1.57, 7.07, 12.37], [-1.57, 4.04, 12.48], [-3.14, 1.84, 12.89], [-3.14, 3.68, 13.73], [-3.14, 0.0, 13.69], [-3.14, 5.52, 14.52], [-1.57, 0.35, 14.97], [-1.57, 3.33, 14.97], [0.0, 1.84, 16.15], [-1.57, 5.52, 16.18], [-3.14, 7.01, 17.36], [-3.14, 4.03, 17.36], [-1.57, 1.84, 17.81], [-1.57, 3.68, 18.63], [-1.57, 0.0, 18.63], [-1.57, 5.52, 19.44], [-3.14, 0.35, 19.9], [-3.14, 3.33, 19.9], [-1.57, 1.84, 21.08], [-3.14, 5.52, 21.1], [-1.57, 7.01, 22.28], [-1.57, 4.03, 22.28], [-3.14, 1.84, 22.73], [-3.14, 3.68, 23.55], [-3.14, 0.0, 23.55], [-3.14, 5.52, 24.37], [-1.57, 0.35, 24.82], [-1.57, 3.33, 24.82], [0.0, 1.84, 26.0], [-1.57, 5.52, 26.02], [-3.14, 7.01, 27.2], [-3.14, 4.03, 27.2], [-1.57, 1.84, 27.66], [-1.57, 3.69, 28.49], [-1.58, 0.0, 28.46], [-1.6, 5.52, 29.3], [-0.01, 0.37, 29.7], [-0.0, 3.38, 29.8], [-1.53, 1.74, 30.99], [-3.18, 5.53, 30.99], [-1.59, 6.86, 31.96], [-9.35, 2.08, 32.82], [-3.13, 0.02, 33.17], [-1.59, 0.15, 34.38], [-6.28, 3.96, 7.63], [-7.86, 3.8, 8.78], [-7.85, 5.51, 9.73], [-9.43, 3.21, 10.05], [-7.86, 2.01, 11.29], [-9.42, 5.41, 11.26], [-7.85, 7.07, 12.37], [-7.85, 4.04, 12.48], [-0.0, 1.84, 12.89], [-9.43, 3.68, 13.73], [-0.0, 0.0, 13.69], [0.0, 5.52, 14.52], [-7.86, 0.35, 14.97], [-7.86, 3.33, 14.97], [-6.28, 1.84, 16.15], [-7.86, 5.52, 16.18], [-9.43, 7.01, 17.36], [-9.43, 4.03, 17.36], [-7.86, 1.84, 17.81], [-7.86, 3.68, 18.63], [-7.86, 0.0, 18.63], [-7.86, 5.52, 19.44], [0.0, 0.35, 19.9], [0.0, 3.33, 19.9], [-7.86, 1.84, 21.08], [-9.43, 5.52, 21.1], [-7.86, 7.01, 22.28], [-7.86, 4.03, 22.28], [0.0, 1.84, 22.73], [0.0, 3.68, 23.55], [0.0, 0.0, 23.55], [0.0, 5.52, 24.37], [-7.86, 0.35, 24.82], [-7.86, 3.33, 24.82], [-6.28, 1.84, 26.0], [-7.86, 5.52, 26.02], [0.0, 7.01, 27.2], [0.0, 4.03, 27.2], [-7.86, 1.84, 27.66], [-7.85, 3.69, 28.48], [-7.85, 0.01, 28.46], [-7.84, 5.53, 29.28], [-6.29, 0.37, 29.68], [-6.28, 3.38, 29.76], [-7.84, 1.87, 30.9], [0.01, 5.64, 30.87], [-7.89, 7.15, 31.85], [-6.3, 2.05, 32.36], [-0.03, 0.06, 33.21], [-7.87, 0.54, 34.29], [-8.62, 1.86, 52.81], [-5.71, 7.14, 52.2], [-4.56, 0.96, 51.79], [-6.78, 6.66, 51.17], [-8.2, 7.25, 50.96], [-6.52, 5.31, 50.39], [-5.37, 1.55, 50.44], [-8.46, 3.58, 49.82], [-7.22, 4.39, 49.22], [-0.15, 2.54, 49.27], [-6.1, 3.39, 48.67], [-8.94, 1.69, 48.04], [-7.72, 5.37, 48.04], [-5.97, 7.21, 47.41], [-0.08, 0.78, 46.83], [-7.15, 6.28, 46.83], [-8.33, 7.21, 46.25], [-6.58, 5.37, 45.62], [-5.36, 1.69, 45.62], [-8.33, 3.53, 44.99], [-7.15, 4.46, 44.41], [-4.79, 2.6, 44.41], [-5.97, 3.53, 43.83], [-8.94, 1.69, 43.2], [-7.72, 5.37, 43.2], [-5.97, 7.21, 42.58], [-0.08, 0.78, 42.0], [-7.15, 6.28, 42.0], [-8.33, 7.21, 41.41], [-6.58, 5.37, 40.79], [-5.36, 1.69, 40.79], [-8.33, 3.53, 40.16], [-7.15, 4.46, 39.58], [-4.79, 2.6, 39.58], [-5.96, 3.53, 38.99], [-9.03, 1.72, 38.3], [-7.76, 5.31, 38.36], [-6.19, 7.28, 37.84], [-0.13, 0.95, 36.96], [-7.27, 6.28, 37.16], [-8.51, 7.12, 36.63], [-6.6, 5.42, 35.96], [-5.38, 1.92, 36.3], [-8.03, 3.69, 34.57], [-6.69, 4.58, 34.58], [-4.65, 2.33, 34.92], [-5.47, 3.57, 34.38], [-6.61, 5.53, 33.28], [-3.9, 1.86, 52.81], [-1.0, 7.14, 52.2], [-9.27, 0.96, 51.79], [-2.07, 6.66, 51.17], [-3.49, 7.25, 50.96], [-1.8, 5.31, 50.39], [-0.65, 1.55, 50.44], [-3.75, 3.58, 49.82], [-2.51, 4.39, 49.22], [-4.86, 2.54, 49.27], [-1.39, 3.39, 48.67], [-4.22, 1.69, 48.04], [-3.01, 5.37, 48.04], [-1.26, 7.21, 47.41], [-4.79, 0.78, 46.83], [-2.44, 6.28, 46.83], [-3.62, 7.21, 46.25], [-1.87, 5.37, 45.62], [-0.65, 1.69, 45.62], [-3.62, 3.53, 44.99], [-2.44, 4.46, 44.41], [-0.08, 2.6, 44.41], [-1.26, 3.53, 43.83], [-4.23, 1.69, 43.2], [-3.0, 5.37, 43.2], [-1.26, 7.21, 42.58], [-4.79, 0.78, 42.0], [-2.44, 6.28, 42.0], [-3.62, 7.21, 41.41], [-1.87, 5.37, 40.79], [-0.65, 1.69, 40.79], [-3.62, 3.53, 40.16], [-2.44, 4.46, 39.58], [-0.08, 2.6, 39.58], [-1.26, 3.53, 39.01], [-4.18, 1.56, 38.52], [-2.91, 5.48, 38.42], [-1.49, 0.15, 37.34], [-4.92, 0.76, 37.32], [-2.56, 6.32, 37.08], [-3.91, 7.08, 36.62], [-2.15, 5.25, 35.95], [-0.25, 2.01, 35.72], [-3.17, 2.97, 35.09], [-2.49, 4.4, 34.62], [-9.35, 2.83, 34.35], [-1.05, 3.95, 33.99], [-3.26, 5.28, 33.49]], "largest_force_eV_per_A": 0.053}, "notes_on_the_results": {"warnings": ["The slab of CaPtO₃ carries a field, by which its levels are put 0.35 eV higher at the interface than in its middle. The values are less sure for that.", "Alone, the slab of CaPtO₃ has states deep in its gap, as a face that isn't fully reconstructed does. Its bare levels, the dipole and the work may therefore be far from a real surface's, and so may the line-up where the crystals hardly bond.", "The slab of SiO₂ carries a field, by which its levels are put 0.81 eV higher at the interface than in its middle. The values are less sure for that.", "Alone, the slab of SiO₂ has states deep in its gap, as a face that isn't fully reconstructed does. Its bare levels, the dipole and the work may therefore be far from a real surface's, and so may the line-up where the crystals hardly bond.", "Alone, the slab of SiO₂ has rearranged, moving an atom of O by 2.2 Å. Its bare levels are that slab's, and the work is measured against it.", "The joined cell is the search's own, and wasn't started again from the lower bare film, so it may not be the lowest. A lower one would have a higher work, and could have another line-up and dipole.", "The comparison with measurements had each search's own bare slabs and joined cell, so it doesn't test a work that is found this way."]}, "run_times": ["structure search with the learned potential PET-MAD and D3 (246 atoms): 1,110 s on 16 vCPUs (AMD EPYC).", "r²SCAN+rVV10 potentials and edges of a bulk crystal in our DFT code, 2 runs (6 to 10 atoms): 5 to 6 s each on 16 vCPUs (AMD EPYC).", "HSE06 band edges of a bulk crystal in our DFT code, 2 runs (6 to 10 atoms): 6 to 8 s each on 16 vCPUs (AMD EPYC).", "r²SCAN+rVV10 relaxation of a slab in our DFT code, 7 runs (96 to 246 atoms): 59 to 1,353 s each on 16 vCPUs (AMD EPYC, Intel Xeon).", "r²SCAN+rVV10 single point of a slab in our DFT code, 7 runs (96 to 246 atoms): 43 to 535 s each on 16 vCPUs (AMD EPYC).", "r²SCAN+rVV10 relaxation of the film that starts from the table's slab in our DFT code (96 atoms): 164 s on 16 vCPUs (Intel Xeon).", "r²SCAN+rVV10 single point of the film that starts from the table's slab in our DFT code (96 atoms): 79 s on 16 vCPUs (Intel Xeon).", "HSE06 band edges of CaPtO₃, at listed points and over the zone, in our DFT code (10 atoms): 29 s on 16 vCPUs (Intel Xeon).", "HSE06 band edges of SiO₂, at listed points and over the zone, in our DFT code (6 atoms): 9 s on 16 vCPUs (AMD EPYC)."]}